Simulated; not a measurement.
{"material": "P-3m1 Sb₂Te(0001) on R-3m Bi₂Te₃(0001)", "family": "metals on semiconductors and insulators", "design": {"substrate": "Bi2Te3", "film": "Sb2Te", "fit": 1}, "method": "One abrupt interface between two stoichiometric slabs in vacuum, at 0 K, with the film strained to the substrate. Indices are on the axes of each space group's standard setting. Each crystal was relaxed beforehand in r²SCAN+rVV10 in VASP. The learned potential PET-MAD ranked its faces and endings, and with D3 chose the arrangement, and but for magnetic metals and some other magnets set the film's thinning and inner displacements and each slab's far face, which DFT holds as they are. r²SCAN+rVV10 in our DFT code (PAW, 480 eV, dipole correction) relaxed up to 6 Å on each side of the interface, and the same atoms of each slab alone, for up to three pairs of endings. The values are those of the pair with the highest work of separation less the cost of its two cuts, which is the potential's less what the bare slabs gain in DFT. Band edges are those of the unstrained bulk crystals in HSE06, plus any spin–orbit shift, lined up by the atoms' potentials in each slab's middle, and followed to the interface along any field there. The spin–orbit shifts of Bi₂Te₃ are HSE06's own, on that build. They're how far the whole zone's edges move, against the mean potential, when the coupling is turned on.", "check_against_measurements": {"summary": "The barriers were compared with published measurements on 249 pairs, whatever face was measured and with a pair's two barriers related by its measured gap, and were 0.45 eV off for electrons and 0.53 for holes (root mean square), with the largest misses on wide gaps. Their differences between two substrates under one metal beat predicting none, though for electrons only narrowly without the gaps of over 5 eV, but those between two metals on one substrate didn't: they were 0.44 eV off against 0.38, though 70% of those measured at 0.2 eV or more had the right sign. The works were compared with those of 62 pairs, mostly from liquid drops on ceramics or glass and then raised by 28% (the median by which the solid metals' calculated surface energies exceed their liquids' measured surface tensions), and were 0.76 J/m² too high on average, most of all on nitrides, SiC and diamond, and their differences were worse than predicting none (1.04 against 0.54 J/m²). The dipole is unchecked. Where two metals' barriers were calculated to differ by 0.65 eV or more, the measured difference was typically a third of that, so a ranking of metals is the calculation's, and may not hold in real contacts. The 25 electron barriers that were calculated at 0.6 eV or less, with 1.5 eV or more for holes, were 0.5 eV too low on average. About a fifth of the library was added after this comparison: most of its magnets, ordered alloys and semimetals, every crystal of over 24 atoms, and those with Pr, Nd or a noble gas. Eleven electron barriers with those metals, seven of them Cr's, were then 0.77 eV off, or 0.43 without Cr on BN, which was 2.2 eV too low. Three more were stopped unfinished.", "properties": {"electron barrier": {"bar": "missed, with an error in a change of substrate of 0.63 eV, against a bar of 0.40 and 1.31 for predicting no change", "least_change_taken_as_resolved": "0.65 eV"}, "hole barrier": {"bar": "missed, with an error in a change of substrate of 0.80 eV, against a bar of 0.40 and 1.71 for predicting no change", "least_change_taken_as_resolved": "0.8 eV"}}, "failed": {"a barrier's change between two metals on one substrate": "an error of 0.44 eV, against a bar of 0.40 and 0.38 for predicting no change", "work of separation": "an error in a change of 1.04 J/m², against a bar of 0.45 and 0.54 for predicting no change"}}, "known_limit": "Against measurements of liquid metals on crystals with a gap, this method's works of separation did worse than predicting no change. They are those of ideal, clean faces, and can be many times the measured ones, above all on diamond, SiC and nitrides. Our DFT code often warns that a k-mesh, which is shifted off Γ, lacks the crystal's symmetry. For 107 bulk crystals with that warning, the HSE06 gaps were within 0.1 eV of VASP's. Its effect on the slabs is untested.", "warnings": ["Nothing tests how far the two crystals would react in time, or whether this interface could be grown. Other faces, endings or oxygen contents can give very different values."], "caution": "Some of these results are doubtful; see the notes after them.", "substrate": {"formula": "Bi2Te3", "space_group": "R-3m", "lattice_lengths_A": [4.393, 4.393, 31.582], "face": "(0001)", "cells_in_the_ending": 1, "outer_planes_before_relaxing": "Te, Bi at 1.7 Å", "on_the_relaxed_bare_face": "each element's outermost atom lies at a depth of 0.0 Å for Te and 1.7 Å for Bi", "hse06_gap_eV": 0.08, "r2scan_rvv10_gap_without_spin_orbit_coupling_eV": 0.72, "spin_orbit_coupling_included": true, "bare_ionisation_energy_eV": 5.3, "bare_electron_affinity_eV": 5.21}, "film": {"formula": "Sb2Te", "space_group": "P-3m1", "lattice_lengths_A": [4.316, 4.316, 17.768], "face": "(0001)", "cells_in_the_ending": 1, "outer_planes_before_relaxing": "Sb, Sb at 1.5 Å", "on_the_relaxed_bare_face": "each element's outermost atom lies at a depth of 0.0 Å for Sb and 7.7 Å for Te", "note": "The lattice lengths are the unstrained crystal's, and the bare levels the strained film's.", "bare_work_function_eV": 4.54}, "fit": "1 cell of Sb₂Te(0001) on 1 of Bi₂Te₃(0001), with [2-1-10] along [1-210], in 16.7 Å² and 24 atoms; the film is strained by +1.8% and +1.8% in the plane and −2.5% along its normal", "values": {"electron_barrier_eV": null, "hole_barrier_eV": null, "work_of_separation_J_per_m2": 0.41, "shortest_distance_across_A": 3.57, "interface_dipole_eV": null}, "standard_errors": {"electron_barrier_eV": null, "hole_barrier_eV": null, "interface_dipole_eV": null}, "definitions": {"electron_barrier_eV": "The substrate's conduction edge less the Fermi level.", "hole_barrier_eV": "The Fermi level less the substrate's valence edge.", "work_of_separation_J_per_m2": "The energy to part the interface into two relaxed slabs, with the film still strained.", "shortest_distance_across_A": "The shortest distance between an atom of the substrate and one of the film.", "interface_dipole_eV": "How far joining raises the film's levels against the substrate's, from where a common vacuum level puts them.", "standard_errors": "Rough allowances for tied endings, a field in a slab, charge in r²SCAN's bands or a semimetal's gap on the k-mesh. They aren't statistical, and leave out the method's own error."}, "search": ["the learned potential PET-MAD, with D3's dispersion, relaxed 32 placings of 2 pairs of endings, and has a work of separation of 0.44 J/m² for this one", "Bi₂Te₃ ends, before relaxing and in one cell of its face, in Te, Bi at 1.7 Å", "Sb₂Te ends, before relaxing and in one cell of its face, in Sb, Sb at 1.5 Å"], "other_endings": null, "bonding": "shortest distance across 3.57 Å (Sb–Te, the film's atom first); contacts within 1.17 times their covalent radii and 0.7 Å of both atoms' shortest: none", "structure": {"cell_A": [[4.393, 0.0, 0.0], [-2.197, 3.805, 0.0], [0.0, 0.0, 60.48]], "symbols": "Te Bi Te Bi Te Te Bi Te Bi Te Te Bi Te Bi Te Te Sb Te Sb Te Sb Sb Sb Sb", "substrate_atoms": 15, "positions_from_the_learned_potential_A": [[0.01, 0.0, 7.27], [2.2, 1.27, 8.97], [0.0, 2.54, 11.04], [0.0, 0.0, 13.08], [2.2, 1.27, 14.79], [0.0, 2.54, 17.81], [2.2, 3.8, 19.53], [2.2, 1.27, 21.56], [0.0, 2.54, 23.6], [2.2, 3.8, 25.32], [2.2, 1.27, 28.33], [-0.0, 2.54, 30.05], [2.19, 3.8, 32.11], [2.19, 1.26, 34.11], [-0.01, 2.53, 35.85], [-0.01, 2.53, 53.21], [2.19, 1.26, 51.57], [2.19, 3.8, 49.64], [-0.01, 2.52, 47.75], [2.18, 1.26, 46.1], [2.18, 3.79, 43.64], [-0.01, 2.52, 42.16], [2.19, 1.26, 39.89], [2.19, 3.79, 38.42]], "relaxed_positions_A": [[0.01, 0.0, 7.27], [2.2, 1.27, 8.97], [0.0, 2.54, 11.04], [0.0, 0.0, 13.08], [2.2, 1.27, 14.79], [0.0, 2.54, 17.81], [2.2, 3.8, 19.53], [2.2, 1.27, 21.56], [0.0, 2.54, 23.6], [2.2, 3.8, 25.32], [2.2, 1.27, 28.33], [0.0, 2.54, 30.05], [2.2, 3.8, 32.09], [2.19, 1.27, 34.13], [-0.0, 2.53, 35.86], [-0.03, 2.55, 53.25], [2.17, 1.28, 51.61], [2.16, 3.81, 49.67], [-0.04, 2.54, 47.78], [2.16, 1.27, 46.13], [2.16, 3.81, 43.67], [-0.02, 2.54, 42.17], [2.19, 1.26, 39.89], [2.2, 3.79, 38.39]], "largest_force_eV_per_A": 0.027}, "notes_on_the_results": {"warnings": ["Spin–orbit coupling may close or invert Bi₂Te₃'s gap, so its edges may be out by a few tenths of an eV.", "Sb₂Te has few states at its Fermi level, which its faces, strain or doping can therefore move, and it's calculated without spin–orbit coupling.", "The comparison with measurements had no search of the whole zone, and took every spin–orbit shift from r²SCAN, so it doesn't test how the edges of Bi₂Te₃ are found here."], "why_null": "Values of electron_barrier_eV, hole_barrier_eV, interface_dipole_eV and other_endings that aren't known to be sound are left out."}, "run_times": ["structure search with the learned potential PET-MAD and D3 (24 atoms): 65 s on 16 vCPUs (AMD EPYC).", "r²SCAN+rVV10 potentials and edges of a bulk crystal in our DFT code (5 atoms): 7 s on 16 vCPUs (AMD EPYC).", "HSE06 band edges of a bulk crystal in our DFT code (5 atoms): 10 s on 16 vCPUs (AMD EPYC).", "r²SCAN+rVV10 relaxation of a slab in our DFT code, 5 runs (9 to 24 atoms): 18 to 105 s each on 16 vCPUs (AMD EPYC, Intel Xeon).", "r²SCAN+rVV10 single point of a slab in our DFT code, 5 runs (9 to 24 atoms): 36 to 422 s each on 16 vCPUs (Intel Xeon).", "HSE06 band edges of Bi₂Te₃, at listed points and over the zone, in our DFT code (5 atoms): 14 s on 16 vCPUs (AMD EPYC).", "HSE06 band edges of Bi₂Te₃ over the zone, without and with spin–orbit coupling, each started from r²SCAN, in our DFT code (5 atoms): 174 s on 16 vCPUs (Intel Xeon)."]}